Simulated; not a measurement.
{"material": "Fm-3m Mg₂Si(111) on P-3m1 La₂O₃(0001)", "family": "junctions of semiconductors and insulators", "design": {"substrate": "La2O3", "film": "Mg2Si", "fit": 1}, "method": "One abrupt interface between two stoichiometric slabs in vacuum, at 0 K, with the film strained to the substrate. Indices are on the axes of each space group's standard setting. Each crystal was relaxed beforehand in r²SCAN+rVV10 in VASP. The learned potential PET-MAD ranked its faces and endings, and with D3 chose the arrangement, and but for magnetic metals and some other magnets set the film's thinning and inner displacements and each slab's far face, which DFT holds as they are. r²SCAN+rVV10 in our DFT code (PAW, 480 eV, dipole correction) relaxed up to 6 Å on each side of the interface, and the same atoms of each slab alone, for up to three pairs of endings. The values are those of the pair with the highest work of separation less the cost of its two cuts, which is the potential's less what the bare slabs gain in DFT. Band edges are those of the unstrained bulk crystals in HSE06, plus any spin–orbit shift from r²SCAN in VASP, lined up by the atoms' potentials in each slab's middle, and followed to the interface along any field there.", "check_against_measurements": {"summary": "The valence offsets were compared with published measurements on 103 pairs, whatever face was measured, and the conduction offsets on 40, many of them derived from measured gaps. They were 0.91 and 0.93 eV off (root mean square). Half of the valence offsets were within 0.38 eV, but 19 missed by over 1 eV, and the worst by 3.9 eV. Sorted afterwards, those with a face that is said to be made neutral by a partly filled plane, or with a warning of a field, did no better than predicting no change, and those with a gap of over 6 eV were about 1.2 eV off. The work and the dipole are unchecked. About a fifth of the library was added after this comparison: most of its magnets, ordered alloys and semimetals, every crystal of over 24 atoms, and those with Pr, Nd or a noble gas.", "properties": {"valence offset": {"bar": "missed, with a mean error in a change of 0.92 eV, against a bar of 0.35 and 1.76 for predicting no change", "least_change_taken_as_resolved": "0.95 eV"}, "conduction offset": {"bar": "missed, with a mean error in a change of 0.70 eV, against a bar of 0.35 and 1.42 for predicting no change", "least_change_taken_as_resolved": "0.95 eV"}}}, "known_limit": "Our DFT code often warns that a k-mesh, which is shifted off Γ, lacks the crystal's symmetry. For 107 bulk crystals with that warning, the HSE06 gaps were within 0.1 eV of VASP's. Its effect on the slabs is untested.", "warnings": ["Nothing tests how far the two crystals would react in time, or whether this interface could be grown. Other faces, endings or oxygen contents can give very different values."], "substrate": {"formula": "La2O3", "space_group": "P-3m1", "lattice_lengths_A": [3.924, 3.924, 6.077], "face": "(0001)", "cells_in_the_ending": 1, "outer_planes_before_relaxing": "O, La at 0.7 Å, O at 2.1 Å", "on_the_relaxed_bare_face": "each element's outermost atom lies at a depth of 0.0 Å for O and 0.6 Å for La", "hse06_gap_eV": 5.27, "r2scan_rvv10_gap_without_spin_orbit_coupling_eV": 4.18, "spin_orbit_coupling_included": true, "bare_ionisation_energy_eV": 6.37, "bare_electron_affinity_eV": 1.09}, "film": {"formula": "Mg2Si", "space_group": "Fm-3m", "lattice_lengths_A": [6.322, 6.322, 6.322], "face": "(111)", "cells_in_the_ending": 1, "outer_planes_before_relaxing": "Mg, Si at 0.9 Å, Mg at 1.8 Å", "on_the_relaxed_bare_face": "each element's outermost atom lies at a depth of 0.0 Å for Mg and 0.6 Å for Si", "note": "The lattice lengths are the unstrained crystal's, and the bare levels the strained film's.", "hse06_gap_eV": 0.54, "r2scan_rvv10_gap_without_spin_orbit_coupling_eV": 0.4, "spin_orbit_coupling_included": false, "bare_ionisation_energy_eV": 3.56, "bare_electron_affinity_eV": 3.02}, "fit": "3 cells of Mg₂Si(111) on 4 of La₂O₃(0001), with [11-2] along [11-20], in 53.3 Å² and 123 atoms; the film is strained by +1.4% and +1.4% in the plane and −0.5% along its normal", "values": {"valence_offset_eV": 3.37, "conduction_offset_eV": -1.36, "work_of_separation_J_per_m2": 0.96, "shortest_distance_across_A": 2.01, "interface_dipole_eV": 0.56, "alignment": "straddling (type I), with the lower conduction edge in Mg₂Si and the higher valence edge in Mg₂Si"}, "standard_errors": {}, "definitions": {"valence_offset_eV": "The film's valence edge less the substrate's.", "conduction_offset_eV": "The film's conduction edge less the substrate's.", "work_of_separation_J_per_m2": "The energy to part the interface into two relaxed slabs, with the film still strained.", "shortest_distance_across_A": "The shortest distance between an atom of the substrate and one of the film.", "interface_dipole_eV": "How far joining raises the film's levels against the substrate's, from where a common vacuum level puts them."}, "search": ["the learned potential PET-MAD, with D3's dispersion, relaxed 32 placings, and has a work of separation of 1.24 J/m² for this one", "La₂O₃ ends, before relaxing and in one cell of its face, in O, La at 0.7 Å, O at 2.1 Å", "Mg₂Si ends, before relaxing and in one cell of its face, in Mg, Si at 0.9 Å, Mg at 1.8 Å"], "other_endings": [], "bonding": "shortest distance across 2.01 Å (Mg–O, the film's atom first); contacts within 1.17 times their covalent radii and 0.7 Å of both atoms' shortest: Mg–O 5.6 per nm² at 2.01 Å, Si–La 5.6 per nm² at 3.49 Å", "structure": {"cell_A": [[7.848, 0.0, 0.0], [-3.924, 6.797, 0.0], [0.0, 0.0, 56.0]], "symbols": "O La O La O O La O La O O La O La O O La O La O O La O La O O La O La O O La O La O O La O La O O La O La O O La O La O O La O La O O La O La O Mg Si Mg Mg Si Mg Mg Si Mg Mg Si Mg Mg Si Mg Mg Si Mg Mg Si Mg Mg Si Mg Mg Si Mg Mg Si Mg Mg Si Mg Mg Si Mg Mg Si Mg Mg Si Mg Mg Si Mg Mg Si Mg Mg Si Mg Mg Si Mg Mg Si Mg Mg Si Mg Mg Si Mg", "substrate_atoms": 60, "positions_from_the_learned_potential_A": [[-0.0, 2.26, 7.05], [1.96, 1.13, 7.67], [0.0, 0.01, 9.21], [-0.0, 2.26, 10.7], [1.96, 1.13, 11.38], [-0.0, 2.27, 13.14], [1.96, 1.13, 13.8], [0.0, 0.0, 15.29], [-0.0, 2.27, 16.78], [1.96, 1.13, 17.44], [0.02, 2.23, 19.31], [1.96, 1.13, 19.99], [7.37, 0.1, 21.43], [-0.28, 1.93, 23.03], [1.96, 1.13, 22.76], [-1.96, 5.66, 7.05], [-0.0, 4.53, 7.67], [-1.96, 3.4, 9.21], [-1.96, 5.66, 10.7], [0.0, 4.53, 11.38], [-1.96, 5.66, 13.14], [-0.0, 4.53, 13.8], [5.89, 3.4, 15.29], [-1.96, 5.66, 16.78], [-0.0, 4.53, 17.44], [-1.94, 5.7, 19.31], [0.05, 4.53, 19.85], [-1.95, 3.4, 21.77], [-1.54, 5.61, 23.03], [0.33, 4.06, 23.75], [3.92, 2.26, 7.05], [5.88, 1.13, 7.67], [3.93, 0.01, 9.21], [3.92, 2.26, 10.7], [5.89, 1.13, 11.38], [3.92, 2.27, 13.14], [5.89, 1.13, 13.8], [3.92, -0.0, 15.29], [3.92, 2.27, 16.78], [5.89, 1.13, 17.44], [3.88, 2.27, 19.31], [5.86, 1.09, 19.85], [0.15, 6.34, 21.42], [3.75, 2.66, 23.04], [5.3, 1.09, 23.75], [1.96, 5.66, 7.05], [3.92, 4.53, 7.67], [1.96, 3.4, 9.21], [1.96, 5.66, 10.7], [3.93, 4.53, 11.38], [1.96, 5.66, 13.14], [3.92, 4.53, 13.8], [1.96, 3.4, 15.29], [1.96, 5.66, 16.78], [3.92, 4.53, 17.44], [1.96, 5.66, 19.13], [3.9, 4.58, 19.85], [2.28, 3.76, 21.42], [1.96, 5.66, 22.9], [4.17, 5.05, 23.75], [1.95, 1.13, 48.95], [3.26, 3.39, 48.31], [0.65, 3.4, 47.33], [3.27, 3.4, 45.55], [0.65, 3.4, 44.63], [1.96, 1.13, 43.75], [0.65, 3.4, 41.92], [1.96, 1.13, 41.02], [3.27, 3.4, 40.11], [1.96, 1.13, 38.29], [3.27, 3.4, 37.38], [0.65, 3.4, 36.48], [3.27, 3.4, 34.66], [0.65, 3.4, 33.75], [1.96, 1.13, 32.85], [0.65, 3.4, 31.03], [1.96, 1.13, 30.18], [3.26, 3.36, 29.2], [1.96, 1.13, 27.42], [3.25, 3.3, 26.49], [0.65, 3.63, 25.66], [5.88, 3.4, 48.95], [-0.66, 5.66, 48.31], [4.57, 5.66, 47.33], [-0.66, 5.66, 45.55], [4.58, 5.66, 44.63], [5.88, 3.4, 43.75], [4.57, 5.66, 41.92], [5.88, 3.4, 41.02], [-0.66, 5.66, 40.11], [5.88, 3.4, 38.29], [-0.66, 5.66, 37.38], [4.58, 5.66, 36.48], [-0.66, 5.66, 34.66], [4.58, 5.66, 33.75], [5.88, 3.4, 32.85], [4.57, 5.66, 31.03], [5.88, 3.4, 30.13], [-0.68, 5.68, 29.21], [5.89, 3.4, 27.4], [-0.73, 5.73, 26.49], [4.38, 5.54, 25.66], [1.95, 5.66, 48.95], [7.19, 1.13, 48.31], [4.57, 1.13, 47.33], [7.19, 1.13, 45.55], [4.58, 1.13, 44.63], [1.96, 5.66, 43.75], [4.57, 1.13, 41.92], [1.96, 5.66, 41.02], [7.19, 1.13, 40.11], [1.96, 5.66, 38.29], [7.19, 1.13, 37.38], [4.58, 1.13, 36.48], [7.19, 1.13, 34.66], [4.58, 1.13, 33.75], [1.96, 5.66, 32.85], [4.57, 1.13, 31.03], [1.96, 5.66, 30.14], [-0.63, 1.15, 29.21], [1.96, 5.67, 27.48], [-0.56, 1.16, 26.49], [4.78, 1.02, 25.66]], "relaxed_positions_A": [[-0.0, 2.26, 7.05], [1.96, 1.13, 7.67], [0.0, 0.01, 9.21], [-0.0, 2.26, 10.7], [1.96, 1.13, 11.38], [0.0, 2.27, 13.14], [1.96, 1.13, 13.8], [0.0, 0.0, 15.29], [0.0, 2.27, 16.78], [1.96, 1.13, 17.44], [0.03, 2.23, 19.3], [1.96, 1.13, 20.02], [7.4, 0.06, 21.39], [-0.26, 1.93, 23.04], [1.96, 1.13, 22.74], [-1.96, 5.66, 7.05], [-0.0, 4.53, 7.67], [-1.96, 3.4, 9.21], [-1.96, 5.66, 10.7], [0.0, 4.53, 11.38], [-1.96, 5.66, 13.14], [0.0, 4.53, 13.8], [5.89, 3.4, 15.29], [-1.96, 5.66, 16.78], [0.0, 4.53, 17.44], [-1.94, 5.71, 19.3], [0.06, 4.52, 19.88], [-1.96, 3.4, 21.72], [-1.54, 5.61, 23.04], [0.32, 4.05, 23.72], [3.92, 2.26, 7.05], [5.88, 1.13, 7.67], [3.93, 0.01, 9.21], [3.92, 2.26, 10.7], [5.89, 1.13, 11.38], [3.92, 2.27, 13.14], [5.89, 1.13, 13.8], [3.92, 0.0, 15.29], [3.92, 2.27, 16.78], [5.89, 1.13, 17.44], [3.88, 2.26, 19.31], [5.85, 1.09, 19.88], [0.17, 6.38, 21.39], [3.76, 2.66, 23.04], [5.31, 1.1, 23.72], [1.96, 5.66, 7.05], [3.92, 4.53, 7.67], [1.96, 3.4, 9.21], [1.96, 5.66, 10.7], [3.93, 4.53, 11.38], [1.96, 5.66, 13.14], [3.92, 4.53, 13.8], [1.96, 3.4, 15.29], [1.96, 5.66, 16.78], [3.92, 4.53, 17.44], [1.96, 5.66, 19.12], [3.9, 4.59, 19.88], [2.23, 3.75, 21.39], [1.96, 5.66, 22.93], [4.18, 5.05, 23.72], [1.96, 1.13, 48.95], [3.26, 3.39, 48.3], [0.65, 3.4, 47.32], [3.27, 3.4, 45.54], [0.65, 3.4, 44.62], [1.96, 1.13, 43.74], [0.65, 3.4, 41.91], [1.96, 1.13, 41.01], [3.27, 3.4, 40.11], [1.96, 1.13, 38.28], [3.27, 3.4, 37.38], [0.65, 3.4, 36.47], [3.27, 3.4, 34.65], [0.65, 3.4, 33.74], [1.96, 1.13, 32.84], [0.65, 3.4, 31.02], [1.96, 1.13, 30.15], [3.26, 3.36, 29.19], [1.96, 1.13, 27.4], [3.24, 3.29, 26.43], [0.64, 3.61, 25.66], [5.88, 3.4, 48.95], [-0.66, 5.66, 48.3], [4.58, 5.66, 47.32], [-0.66, 5.66, 45.54], [4.58, 5.66, 44.62], [5.88, 3.4, 43.74], [4.58, 5.66, 41.91], [5.89, 3.4, 41.01], [-0.66, 5.66, 40.11], [5.88, 3.4, 38.28], [-0.66, 5.66, 37.38], [4.58, 5.66, 36.47], [-0.66, 5.66, 34.65], [4.58, 5.66, 33.74], [5.88, 3.4, 32.84], [4.58, 5.66, 31.02], [5.88, 3.4, 30.09], [-0.69, 5.69, 29.19], [5.88, 3.4, 27.37], [-0.74, 5.74, 26.43], [4.4, 5.54, 25.66], [1.96, 5.66, 48.95], [7.19, 1.13, 48.3], [4.58, 1.13, 47.32], [7.19, 1.13, 45.54], [4.58, 1.13, 44.62], [1.96, 5.66, 43.74], [4.58, 1.13, 41.91], [1.96, 5.66, 41.01], [7.19, 1.13, 40.11], [1.96, 5.66, 38.28], [7.19, 1.13, 37.38], [4.58, 1.13, 36.47], [7.19, 1.13, 34.65], [4.58, 1.13, 33.74], [1.96, 5.66, 32.84], [4.58, 1.13, 31.02], [1.96, 5.66, 30.1], [-0.62, 1.15, 29.19], [1.96, 5.66, 27.43], [-0.55, 1.16, 26.43], [4.77, 1.04, 25.66]], "largest_force_eV_per_A": 0.048}, "run_times": ["structure search with the learned potential PET-MAD and D3 (123 atoms): 157 s on 16 vCPUs (AMD EPYC).", "r²SCAN+rVV10 potentials and edges of a bulk crystal in our DFT code, 2 runs (3 to 5 atoms): 5 to 6 s each on 16 vCPUs (AMD EPYC).", "HSE06 band edges of a bulk crystal in our DFT code, 2 runs (3 to 5 atoms): 7 s each on 16 vCPUs (AMD EPYC).", "r²SCAN+rVV10 relaxation of a slab in our DFT code, 3 runs (60 to 123 atoms): 45 to 627 s each on 16 vCPUs (AMD EPYC).", "r²SCAN+rVV10 single point of a slab in our DFT code, 3 runs (60 to 123 atoms): 21 to 183 s each on 16 vCPUs (AMD EPYC)."]}